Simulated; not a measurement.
{"material": "Cmc2₁ Gd₃GaO₆(110) on Fdd2 Au₂O₃(010)", "family": "junctions of semiconductors and insulators", "design": {"substrate": "Au2O3", "film": "Gd3GaO6", "fit": 1}, "method": "One abrupt interface between two stoichiometric slabs in vacuum, at 0 K, with the film strained to the substrate. Indices are on the axes of each space group's standard setting. Each crystal was relaxed beforehand in r²SCAN+rVV10 in VASP. The learned potential PET-MAD ranked its faces and endings, and with D3 chose the arrangement, and but for magnetic metals and some other magnets set the film's thinning and inner displacements and each slab's far face, which DFT holds as they are. r²SCAN+rVV10 in our DFT code (PAW, 480 eV, dipole correction) relaxed up to 6 Å on each side of the interface, and the same atoms of each slab alone, for up to three pairs of endings. The values are those of the pair with the highest work of separation less the cost of its two cuts, which is the potential's less what the bare slabs gain in DFT. Band edges are those of the unstrained bulk crystals in HSE06, plus any spin–orbit shift from r²SCAN in VASP, lined up by the atoms' potentials in each slab's middle, and followed to the interface along any field there.", "check_against_measurements": {"summary": "The valence offsets were compared with published measurements on 103 pairs, whatever face was measured, and the conduction offsets on 40, many of them derived from measured gaps. They were 0.91 and 0.93 eV off (root mean square). Half of the valence offsets were within 0.38 eV, but 19 missed by over 1 eV, and the worst by 3.9 eV. Sorted afterwards, those with a face that is said to be made neutral by a partly filled plane, or with a warning of a field, did no better than predicting no change, and those with a gap of over 6 eV were about 1.2 eV off. The work and the dipole are unchecked. About a fifth of the library was added after this comparison: most of its magnets, ordered alloys and semimetals, every crystal of over 24 atoms, and those with Pr, Nd or a noble gas.", "properties": {"valence offset": {"bar": "missed, with a mean error in a change of 0.92 eV, against a bar of 0.35 and 1.76 for predicting no change", "least_change_taken_as_resolved": "0.95 eV"}, "conduction offset": {"bar": "missed, with a mean error in a change of 0.70 eV, against a bar of 0.35 and 1.42 for predicting no change", "least_change_taken_as_resolved": "0.95 eV"}}}, "known_limit": "Where our DFT code holds a lanthanide's 4f shell in the core, it uses pslibrary's PAW files with an added f projector. That projector was set by agreement with VASP, so a repeat in VASP isn't wholly independent. Our DFT code often warns that a k-mesh, which is shifted off Γ, lacks the crystal's symmetry. For 107 bulk crystals with that warning, the HSE06 gaps were within 0.1 eV of VASP's. Its effect on the slabs is untested.", "warnings": ["The 4f electrons of Gd are held in the core, as for a trivalent atom, by pslibrary's PAW files with an added f projector that was set by agreement with VASP.", "Nothing tests how far the two crystals would react in time, or whether this interface could be grown. Other faces, endings or oxygen contents can give very different values."], "caution": "Some of these results are doubtful; see the notes after them.", "substrate": {"formula": "Au2O3", "space_group": "Fdd2", "lattice_lengths_A": [10.542, 12.862, 3.847], "face": "(010)", "cells_in_the_ending": 1, "outer_planes_before_relaxing": "O, Au at 0.5 Å, O at 1.1 Å, Au at 1.6 Å", "on_the_relaxed_bare_face": "each element's outermost atom lies at a depth of 0.0 Å for O and 0.5 Å for Au", "hse06_gap_eV": 2.5, "r2scan_rvv10_gap_without_spin_orbit_coupling_eV": 1.28, "spin_orbit_coupling_included": true, "bare_ionisation_energy_eV": 7.57, "bare_electron_affinity_eV": 5.07}, "film": {"formula": "Gd3GaO6", "space_group": "Cmc2_1", "lattice_lengths_A": [8.907, 11.164, 5.448], "face": "(110)", "cells_in_the_ending": 1, "outer_planes_before_relaxing": "O, GdO at 0.4 Å, GaO at 1.2 Å, GdO at 1.9 Å", "on_the_relaxed_bare_face": "each element's outermost atom lies at a depth of 0.0 Å for O, 0.3 Å for Gd and 0.7 Å for Ga", "note": "The lattice lengths are the unstrained crystal's, and the bare levels the strained film's.", "hse06_gap_eV": 5.33, "r2scan_rvv10_gap_without_spin_orbit_coupling_eV": 4.24, "spin_orbit_coupling_included": true, "bare_ionisation_energy_eV": 6.23, "bare_electron_affinity_eV": 0.9}, "fit": "2 cells of Gd₃GaO₆(110) on 4 of Au₂O₃(010), with [001] along [101], in 81.1 Å² and 260 atoms; the film is strained by +3.6% and +0.6% in the plane and −1.3% along its normal", "values": {"valence_offset_eV": -0.11, "conduction_offset_eV": 2.71, "work_of_separation_J_per_m2": 1.91, "shortest_distance_across_A": 1.98, "interface_dipole_eV": -1.45, "alignment": "between types I and II, as the two valence edges are nearly level"}, "standard_errors": {}, "definitions": {"valence_offset_eV": "The film's valence edge less the substrate's.", "conduction_offset_eV": "The film's conduction edge less the substrate's.", "work_of_separation_J_per_m2": "The energy to part the interface into two relaxed slabs, with the film still strained.", "shortest_distance_across_A": "The shortest distance between an atom of the substrate and one of the film.", "interface_dipole_eV": "How far joining raises the film's levels against the substrate's, from where a common vacuum level puts them."}, "search": ["the learned potential PET-MAD, with D3's dispersion, relaxed 32 placings, and has a work of separation of 2.06 J/m² for this one", "Au₂O₃ ends, before relaxing and in one cell of its face, in O, Au at 0.5 Å, O at 1.1 Å, Au at 1.6 Å", "Gd₃GaO₆ ends, before relaxing and in one cell of its face, in O, GdO at 0.4 Å, GaO at 1.2 Å, GdO at 1.9 Å", "the potential has no spin, and was given Y in place of Gd"], "other_endings": [], "bonding": "shortest distance across 1.98 Å (O–Au, the film's atom first); contacts within 1.17 times their covalent radii and 0.7 Å of both atoms' shortest: O–Au 3.7 per nm² at 1.98–2.04 Å, Gd–O 9.9 per nm² at 2.38–3.00 Å", "structure": {"cell_A": [[1.923, 5.271, 0.0], [-13.464, 5.271, 0.0], [0.0, 0.0, 56.0]], "symbols": "O Au O Au O O Au O Au O O Au O Au O O Au O Au O O Au O Au O O Au O Au O O Au O Au O O Au O Au O O Au O Au O O Au O Au O O Au O Au O O Au O Au O O Au O Au O O Au O Au O O Au O Au O O Au O Au O O Au O Au O O Au O Au O O Au O Au O O Au O Au O O Au O Au O O Au O Au O O Au O Au O O Au O Au O O Au O Au O O Au O Au O O Au O Au O O Au O Au O O Gd O Ga O Gd O O Gd O O Gd O O Gd O Ga O Gd O O Gd O Ga O Gd O O Gd O O Gd O O Gd O Ga O Gd O O Gd O Ga O Gd O O Gd O O Gd O O Gd O Ga O Gd O O Gd O Ga O Gd O O Gd O O Gd O O Gd O Ga O Gd O O Gd O Ga O Gd O O Gd O O Gd O O Gd O Ga O Gd O O Gd O Ga O Gd O O Gd O O Gd O O Gd O Ga O Gd O", "substrate_atoms": 140, "positions_from_the_learned_potential_A": [[-10.45, 7.93, 7.05], [-9.05, 6.66, 7.56], [-7.7, 5.27, 7.83], [-10.78, 9.12, 8.57], [-8.29, 7.72, 9.19], [-11.08, 10.36, 10.2], [-7.74, 6.51, 10.69], [-10.33, 7.9, 11.28], [-9.64, 4.04, 11.85], [-7.21, 5.46, 12.32], [-8.17, 8.1, 13.42], [-6.75, 6.67, 13.89], [-9.36, 5.27, 14.48], [-8.68, 9.14, 15.07], [-10.1, 7.71, 15.54], [-11.06, 5.08, 16.64], [-9.64, 6.51, 17.11], [-8.39, 7.91, 17.7], [-9.64, 9.31, 18.28], [-9.14, 5.46, 18.76], [-10.1, 8.1, 19.85], [-8.68, 6.67, 20.32], [-7.43, 5.27, 20.91], [-10.6, 9.14, 21.5], [-8.17, 7.71, 21.97], [-11.06, 10.35, 23.07], [-7.7, 6.51, 23.56], [-10.33, 7.89, 24.15], [-9.67, 4.05, 24.7], [-7.13, 5.53, 25.25], [-8.27, 8.07, 26.19], [-6.66, 6.93, 26.75], [-9.5, 5.15, 27.42], [-8.83, 8.97, 27.9], [-10.25, 7.61, 28.51], [-6.6, 7.93, 7.05], [-5.21, 6.66, 7.56], [-3.85, 5.27, 7.83], [-8.85, 3.85, 8.57], [-4.44, 7.72, 9.19], [-9.16, 5.09, 10.2], [-3.89, 6.51, 10.69], [-6.49, 7.9, 11.28], [-5.8, 4.04, 11.85], [-3.36, 5.46, 12.32], [-6.25, 2.83, 13.42], [-2.91, 6.67, 13.89], [-5.51, 5.27, 14.48], [-6.75, 3.87, 15.07], [-6.25, 7.71, 15.54], [-7.21, 5.08, 16.64], [-5.79, 6.51, 17.11], [-6.47, 2.64, 17.7], [-7.72, 4.04, 18.28], [-5.29, 5.46, 18.76], [-6.25, 8.1, 19.85], [-4.83, 6.67, 20.32], [-3.59, 5.27, 20.91], [-8.68, 3.87, 21.5], [-4.33, 7.71, 21.97], [-9.14, 5.08, 23.07], [-3.86, 6.52, 23.55], [-6.48, 7.94, 24.12], [-5.74, 4.06, 24.72], [-3.32, 5.52, 25.22], [-6.12, 2.94, 26.31], [-2.84, 6.78, 26.79], [-5.35, 5.74, 27.66], [-6.76, 4.33, 27.9], [-6.19, 8.19, 28.21], [-0.83, 2.66, 7.05], [-12.9, 6.66, 7.56], [-11.54, 5.27, 7.83], [-1.16, 3.85, 8.57], [-12.14, 7.72, 9.19], [-1.47, 5.09, 10.2], [-11.59, 6.51, 10.69], [-0.72, 2.63, 11.28], [-11.57, 9.31, 11.85], [-11.06, 5.46, 12.32], [-12.02, 8.1, 13.42], [-10.6, 6.67, 13.89], [-13.2, 5.27, 14.48], [0.94, 3.87, 15.07], [-0.48, 2.44, 15.54], [0.48, 5.08, 16.64], [-0.02, 1.23, 17.11], [-12.24, 7.91, 17.7], [-0.02, 4.04, 18.28], [-12.98, 5.46, 18.76], [-0.48, 2.83, 19.85], [-12.52, 6.67, 20.32], [-11.28, 5.27, 20.91], [-0.98, 3.87, 21.5], [-12.02, 7.71, 21.97], [-1.44, 5.08, 23.07], [-11.57, 6.5, 23.55], [-0.72, 2.62, 24.12], [-11.62, 9.26, 24.71], [-11.11, 5.44, 25.19], [-12.17, 7.92, 26.21], [-10.72, 6.58, 26.84], [1.78, 4.93, 27.41], [0.49, 3.48, 27.86], [-0.61, 1.97, 28.49], [-4.68, 2.66, 7.05], [-3.28, 1.39, 7.56], [-0.0, 5.27, 7.83], [-5.01, 3.85, 8.57], [-2.52, 2.45, 9.19], [-5.31, 5.09, 10.2], [-1.97, 1.24, 10.69], [-4.56, 2.63, 11.28], [-1.95, 4.04, 11.85], [0.48, 5.46, 12.32], [-2.4, 2.83, 13.42], [-0.98, 1.4, 13.89], [-1.66, 5.27, 14.48], [-2.91, 3.87, 15.07], [-4.33, 2.44, 15.54], [-3.36, 5.08, 16.64], [-1.94, 6.51, 17.11], [-2.62, 2.64, 17.7], [-3.87, 4.04, 18.28], [-1.44, 5.46, 18.76], [-4.33, 2.83, 19.85], [-2.91, 1.4, 20.32], [0.26, 5.27, 20.91], [-4.83, 3.87, 21.5], [-2.4, 2.44, 21.97], [-5.29, 5.08, 23.07], [-1.96, 1.23, 23.52], [-4.53, 2.65, 24.11], [-1.95, 4.03, 24.72], [0.4, 5.4, 25.11], [-2.4, 2.82, 26.3], [-1.18, 1.2, 26.78], [-1.61, 5.34, 27.37], [-2.9, 3.94, 27.91], [-4.32, 2.57, 28.47], [0.36, 1.32, 48.95], [-10.94, 6.51, 48.67], [-9.39, 5.0, 48.68], [-7.6, 5.16, 48.22], [-7.09, 6.9, 47.91], [1.74, 4.82, 47.35], [-10.34, 8.13, 47.45], [-11.51, 5.5, 46.9], [-8.17, 8.92, 46.84], [-7.8, 4.13, 46.58], [1.22, 3.68, 45.49], [-10.8, 6.96, 45.32], [-8.58, 7.46, 45.1], [-9.8, 4.94, 44.87], [-7.62, 5.45, 44.73], [-12.79, 6.28, 44.13], [-11.66, 9.87, 44.0], [-10.61, 8.42, 43.4], [-8.36, 8.79, 43.28], [-6.44, 7.03, 42.91], [-8.07, 4.67, 42.44], [-12.26, 7.26, 42.08], [-10.81, 5.45, 41.96], [-9.06, 5.84, 41.35], [-8.64, 7.65, 41.19], [-6.32, 7.91, 40.63], [-11.73, 8.7, 40.44], [-12.96, 6.16, 40.25], [-9.66, 9.56, 39.96], [-9.18, 4.81, 39.79], [-7.0, 6.94, 38.69], [-12.29, 7.55, 38.53], [-10.04, 8.04, 38.23], [-11.29, 5.52, 38.05], [-9.08, 6.06, 37.85], [-7.58, 4.25, 37.29], [-6.42, 7.82, 37.13], [1.36, 3.73, 36.53], [-9.86, 9.37, 36.41], [-7.93, 7.62, 36.04], [-9.57, 5.25, 35.57], [-7.02, 5.21, 35.21], [-12.3, 6.04, 35.09], [-10.56, 6.45, 34.51], [-10.14, 8.26, 34.42], [-7.82, 8.54, 33.79], [-6.56, 6.63, 33.6], [-7.68, 4.01, 33.47], [-11.13, 10.1, 33.12], [-10.68, 5.42, 32.98], [-8.76, 7.81, 31.93], [-6.94, 5.36, 31.74], [-11.57, 8.7, 31.36], [-12.7, 6.19, 31.26], [-10.41, 6.57, 31.04], [-8.85, 4.93, 30.85], [-7.75, 8.62, 30.58], [-6.77, 7.1, 30.36], [-11.32, 10.14, 29.73], [-11.08, 4.44, 29.71], [-6.37, 3.96, 48.95], [-4.21, 3.88, 48.67], [-2.66, 2.37, 48.68], [-0.87, 2.53, 48.22], [-0.36, 4.27, 47.91], [-5.0, 7.45, 47.35], [-3.61, 5.49, 47.45], [-4.78, 2.86, 46.9], [-1.44, 6.28, 46.84], [-1.07, 1.49, 46.58], [-5.52, 6.31, 45.49], [-4.07, 4.32, 45.32], [-1.85, 4.82, 45.1], [-3.07, 2.3, 44.87], [-0.88, 2.82, 44.73], [-6.06, 3.65, 44.13], [-4.92, 7.24, 44.0], [-3.88, 5.78, 43.4], [-1.63, 6.15, 43.28], [0.3, 4.4, 42.91], [-1.34, 2.03, 42.44], [-5.52, 4.62, 42.08], [-4.08, 2.82, 41.96], [-2.33, 3.2, 41.35], [-1.91, 5.01, 41.19], [0.41, 5.27, 40.63], [-5.0, 6.06, 40.44], [-6.23, 3.53, 40.25], [-2.92, 6.93, 39.96], [-2.45, 2.18, 39.79], [-0.27, 4.31, 38.69], [-5.56, 4.91, 38.53], [-3.31, 5.4, 38.23], [-4.56, 2.88, 38.05], [-2.35, 3.43, 37.85], [-0.84, 1.62, 37.29], [0.31, 5.19, 37.13], [-5.37, 6.37, 36.53], [-3.13, 6.74, 36.41], [-1.2, 4.98, 36.04], [-2.84, 2.62, 35.57], [-0.29, 2.57, 35.21], [-5.57, 3.4, 35.09], [-3.84, 3.78, 34.53], [-3.37, 5.57, 34.37], [-1.08, 5.85, 33.63], [0.24, 3.97, 33.58], [-0.97, 1.43, 33.42], [-4.45, 7.4, 33.11], [-4.01, 2.65, 33.05], [-1.74, 4.69, 31.76], [-0.34, 2.83, 31.66], [-4.7, 5.77, 31.55], [-6.01, 3.27, 31.13], [-3.8, 3.71, 31.11], [-2.48, 1.88, 30.75], [-1.36, 5.65, 30.12], [-0.09, 4.33, 29.6], [-4.72, 6.99, 29.63], [-3.12, 5.18, 29.47]], "relaxed_positions_A": [[-10.45, 7.93, 7.05], [-9.05, 6.66, 7.56], [-7.7, 5.27, 7.83], [-10.78, 9.12, 8.57], [-8.29, 7.72, 9.19], [-11.08, 10.36, 10.2], [-7.74, 6.51, 10.69], [-10.33, 7.9, 11.28], [-9.64, 4.04, 11.85], [-7.21, 5.46, 12.32], [-8.17, 8.1, 13.42], [-6.75, 6.67, 13.89], [-9.36, 5.27, 14.48], [-8.68, 9.14, 15.07], [-10.1, 7.71, 15.54], [-11.06, 5.08, 16.64], [-9.64, 6.51, 17.11], [-8.39, 7.91, 17.7], [-9.64, 9.31, 18.28], [-9.14, 5.46, 18.76], [-10.1, 8.1, 19.85], [-8.68, 6.67, 20.32], [-7.43, 5.27, 20.91], [-10.6, 9.14, 21.5], [-8.17, 7.71, 21.97], [-11.06, 10.35, 23.07], [-7.71, 6.51, 23.55], [-10.34, 7.88, 24.13], [-9.68, 4.05, 24.68], [-7.14, 5.53, 25.23], [-8.29, 8.07, 26.15], [-6.71, 6.91, 26.72], [-9.49, 5.13, 27.4], [-8.83, 8.94, 27.89], [-10.25, 7.6, 28.48], [-6.6, 7.93, 7.05], [-5.21, 6.66, 7.56], [-3.85, 5.27, 7.83], [-8.85, 3.85, 8.57], [-4.44, 7.72, 9.19], [-9.16, 5.09, 10.2], [-3.89, 6.51, 10.69], [-6.49, 7.9, 11.28], [-5.8, 4.04, 11.85], [-3.36, 5.46, 12.32], [-6.25, 2.83, 13.42], [-2.91, 6.67, 13.89], [-5.51, 5.27, 14.48], [-6.75, 3.87, 15.07], [-6.25, 7.71, 15.54], [-7.21, 5.08, 16.64], [-5.79, 6.51, 17.11], [-6.47, 2.64, 17.7], [-7.72, 4.04, 18.28], [-5.29, 5.46, 18.76], [-6.25, 8.1, 19.85], [-4.83, 6.67, 20.32], [-3.59, 5.27, 20.91], [-8.68, 3.87, 21.5], [-4.33, 7.71, 21.97], [-9.14, 5.08, 23.07], [-3.86, 6.53, 23.55], [-6.49, 7.94, 24.11], [-5.76, 4.09, 24.71], [-3.32, 5.54, 25.23], [-6.15, 2.98, 26.31], [-2.86, 6.82, 26.81], [-5.41, 5.67, 27.58], [-6.81, 4.26, 27.82], [-6.19, 8.14, 28.19], [-0.83, 2.66, 7.05], [-12.9, 6.66, 7.56], [-11.54, 5.27, 7.83], [-1.16, 3.85, 8.57], [-12.14, 7.72, 9.19], [-1.47, 5.09, 10.2], [-11.59, 6.51, 10.69], [-0.72, 2.63, 11.28], [-11.57, 9.31, 11.85], [-11.06, 5.46, 12.32], [-12.02, 8.1, 13.42], [-10.6, 6.67, 13.89], [-13.2, 5.27, 14.48], [0.94, 3.87, 15.07], [-0.48, 2.44, 15.54], [0.48, 5.08, 16.64], [-0.02, 1.23, 17.11], [-12.24, 7.91, 17.7], [-0.02, 4.04, 18.28], [-12.98, 5.46, 18.76], [-0.48, 2.83, 19.85], [-12.52, 6.67, 20.32], [-11.28, 5.27, 20.91], [-0.98, 3.87, 21.5], [-12.02, 7.71, 21.97], [-1.44, 5.08, 23.07], [-11.58, 6.49, 23.54], [-0.75, 2.63, 24.13], [-11.62, 9.25, 24.7], [-11.11, 5.43, 25.18], [-12.15, 7.91, 26.2], [-10.71, 6.57, 26.83], [1.78, 4.92, 27.38], [0.49, 3.46, 27.84], [-0.63, 1.97, 28.48], [-4.68, 2.66, 7.05], [-3.28, 1.39, 7.56], [-0.0, 5.27, 7.83], [-5.01, 3.85, 8.57], [-2.52, 2.45, 9.19], [-5.31, 5.09, 10.2], [-1.97, 1.24, 10.69], [-4.56, 2.63, 11.28], [-1.95, 4.04, 11.85], [0.48, 5.46, 12.32], [-2.4, 2.83, 13.42], [-0.98, 1.4, 13.89], [-1.66, 5.27, 14.48], [-2.91, 3.87, 15.07], [-4.33, 2.44, 15.54], [-3.36, 5.08, 16.64], [-1.94, 6.51, 17.11], [-2.62, 2.64, 17.7], [-3.87, 4.04, 18.28], [-1.44, 5.46, 18.76], [-4.33, 2.83, 19.85], [-2.91, 1.4, 20.32], [0.26, 5.27, 20.91], [-4.83, 3.87, 21.5], [-2.4, 2.44, 21.97], [-5.29, 5.08, 23.07], [-1.97, 1.23, 23.52], [-4.55, 2.67, 24.11], [-1.96, 4.04, 24.72], [0.39, 5.39, 25.1], [-2.42, 2.83, 26.29], [-1.18, 1.19, 26.77], [-1.64, 5.37, 27.31], [-2.89, 3.96, 27.89], [-4.37, 2.64, 28.45], [0.4, 1.27, 49.05], [-10.9, 6.46, 48.77], [-9.35, 4.95, 48.77], [-7.56, 5.11, 48.32], [-7.05, 6.85, 48.01], [1.78, 4.76, 47.44], [-10.3, 8.07, 47.54], [-11.47, 5.44, 47.0], [-8.13, 8.86, 46.94], [-7.76, 4.08, 46.68], [1.26, 3.62, 45.59], [-10.76, 6.9, 45.42], [-8.54, 7.4, 45.2], [-9.76, 4.88, 44.96], [-7.58, 5.4, 44.83], [-12.75, 6.23, 44.23], [-11.62, 9.82, 44.1], [-10.57, 8.36, 43.5], [-8.32, 8.73, 43.37], [-6.4, 6.98, 43.01], [-8.04, 4.62, 42.54], [-12.22, 7.2, 42.17], [-10.77, 5.4, 42.06], [-9.02, 5.78, 41.45], [-8.6, 7.59, 41.29], [-6.28, 7.85, 40.73], [-11.69, 8.64, 40.54], [-12.92, 6.11, 40.35], [-9.62, 9.51, 40.05], [-9.14, 4.76, 39.89], [-6.96, 6.89, 38.78], [-12.25, 7.49, 38.63], [-10.0, 7.98, 38.33], [-11.25, 5.46, 38.15], [-9.04, 6.01, 37.95], [-7.54, 4.2, 37.39], [-6.38, 7.77, 37.23], [1.4, 3.68, 36.63], [-9.82, 9.32, 36.5], [-7.89, 7.56, 36.14], [-9.53, 5.2, 35.67], [-6.98, 5.15, 35.31], [-12.26, 5.98, 35.19], [-10.52, 6.38, 34.6], [-10.12, 8.19, 34.45], [-7.78, 8.49, 33.91], [-6.52, 6.6, 33.66], [-7.63, 3.98, 33.51], [-11.09, 10.05, 33.17], [-10.6, 5.37, 33.03], [-8.67, 7.73, 31.96], [-6.94, 5.35, 31.8], [-11.54, 8.64, 31.37], [-12.65, 6.14, 31.3], [-10.38, 6.53, 31.07], [-8.79, 4.86, 30.76], [-7.72, 8.56, 30.6], [-6.79, 7.02, 30.23], [-11.31, 10.12, 29.73], [-11.06, 4.35, 29.72], [-6.33, 3.9, 49.05], [-4.17, 3.82, 48.77], [-2.62, 2.31, 48.77], [-0.83, 2.47, 48.32], [-0.32, 4.21, 48.01], [-4.96, 7.4, 47.44], [-3.57, 5.44, 47.54], [-4.74, 2.81, 47.0], [-1.4, 6.23, 46.94], [-1.03, 1.44, 46.68], [-5.48, 6.26, 45.59], [-4.03, 4.27, 45.42], [-1.81, 4.77, 45.2], [-3.03, 2.25, 44.96], [-0.84, 2.76, 44.83], [-6.02, 3.59, 44.23], [-4.88, 7.18, 44.1], [-3.84, 5.73, 43.5], [-1.59, 6.1, 43.37], [0.33, 4.34, 43.01], [-1.3, 1.98, 42.54], [-5.48, 4.57, 42.17], [-4.04, 2.76, 42.06], [-2.29, 3.15, 41.45], [-1.87, 4.96, 41.29], [0.45, 5.22, 40.73], [-4.96, 6.01, 40.54], [-6.19, 3.47, 40.35], [-2.89, 6.87, 40.05], [-2.41, 2.12, 39.89], [-0.23, 4.25, 38.78], [-5.52, 4.86, 38.63], [-3.27, 5.35, 38.33], [-4.52, 2.83, 38.15], [-2.31, 3.37, 37.95], [-0.8, 1.56, 37.39], [0.35, 5.13, 37.23], [-5.33, 6.31, 36.63], [-3.09, 6.68, 36.5], [-1.16, 4.93, 36.14], [-2.8, 2.56, 35.67], [-0.25, 2.52, 35.31], [-5.53, 3.35, 35.19], [-3.8, 3.72, 34.62], [-3.36, 5.51, 34.41], [-1.04, 5.79, 33.78], [0.27, 3.93, 33.63], [-0.92, 1.38, 33.47], [-4.4, 7.37, 33.19], [-3.95, 2.63, 33.11], [-1.73, 4.69, 31.83], [-0.32, 2.79, 31.72], [-4.69, 5.76, 31.55], [-6.0, 3.25, 31.14], [-3.76, 3.68, 31.15], [-2.44, 1.86, 30.72], [-1.31, 5.6, 30.22], [-0.1, 4.3, 29.61], [-4.65, 6.95, 29.66], [-3.06, 5.18, 29.48]], "largest_force_eV_per_A": 0.06}, "notes_on_the_results": {"warnings": ["Alone, the slab of Au₂O₃ has states deep in its gap, as a face that isn't fully reconstructed does. Its bare levels, the dipole and the work may therefore be far from a real surface's, and so may the line-up where the crystals hardly bond.", "The joined cell has rearranged, moving an atom of O in Gd₃GaO₆ by 1.6 Å, and another search could end elsewhere."]}, "run_times": ["structure search with the learned potential PET-MAD and D3 (260 atoms): 1,458 s on 16 vCPUs (AMD EPYC).", "r²SCAN+rVV10 potentials and edges of a bulk crystal in our DFT code (10 atoms): 10 s on 16 vCPUs (AMD EPYC).", "HSE06 band edges of a bulk crystal in our DFT code (10 atoms): 13 s on 16 vCPUs (AMD EPYC).", "r²SCAN+rVV10 potentials and edges of a bulk crystal in our DFT code (20 atoms): 8 s on 16 vCPUs (AMD EPYC).", "HSE06 band edges of a bulk crystal in our DFT code (20 atoms): 67 s on 60 vCPUs (AMD EPYC).", "r²SCAN+rVV10 relaxation of a slab in our DFT code, 3 runs (260 atoms): 4,657 to 6,583 s each on 60 vCPUs (AMD EPYC).", "r²SCAN+rVV10 single point of a slab in our DFT code (260 atoms): 1,460 s on 60 vCPUs (AMD EPYC).", "r²SCAN+rVV10 relaxation of a slab in our DFT code (140 atoms): 676 s on 16 vCPUs (Intel Xeon).", "r²SCAN+rVV10 single point of a slab in our DFT code (140 atoms): 91 s on 16 vCPUs (AMD EPYC).", "r²SCAN+rVV10 relaxation of a slab in our DFT code (120 atoms): 579 s on 16 vCPUs (AMD EPYC).", "r²SCAN+rVV10 single point of a slab in our DFT code (120 atoms): 161 s on 16 vCPUs (AMD EPYC)."]}